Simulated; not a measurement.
{"formula": "Mg18In11", "space_group": "Cm", "property": "Bader charges", "method": {"name": "r²SCAN, with Bader's analysis of the density", "program": "our DFT code", "known_error": "In our tests on over 100 crystals, our DFT code's and VASP's mean charges of an element differed by 0.01 e in the median, and by about 0.3 e at most, in perchlorates, where our DFT code's match a calculation with all the electrons."}, "notes": ["Sites are numbered by element in the order of the structure's list, and are given only where an element's atoms differ by 0.05 e or more.", "A Bader charge is not an oxidation state: in a salt it's usually smaller, and in an alloy it also counts how the atoms share the space.", "Our own script averages the atoms' charges, and gives any maximum of the density on a bond between two like atoms of a non-metal or metalloid to those atoms.", "Electrons between the atoms, as in an electride, count as an atom's unless the density has a maximum there."], "structure": {"cell": {"a": 11.005, "b": 15.543, "c": 9.515, "beta": 124.63}, "sites": [["Mg", "2a", 0, 0, 0], ["Mg", "2a", -0.0016, 0, 0.3435], ["Mg", "2a", 0.3119, 0, 0.0507], ["Mg", "2a", 0.338, 0, 0.6869], ["Mg", "2a", 0.5908, 0, 0.6165], ["Mg", "2a", 0.6206, 0, 0.1448], ["Mg", "4b", 0.0054, 0.2982, 0.6465], ["Mg", "4b", 0.0384, 0.3574, 0.3314], ["Mg", "4b", 0.1944, 0.2013, 0.0254], ["Mg", "4b", 0.3258, 0.3317, 0.3352], ["Mg", "4b", 0.3341, 0.346, 0.7376], ["Mg", "4b", 0.4349, 0.1574, 0.9357], ["In", "2a", 0.7946, 0, 0.5088], ["In", "4b", 0.0896, 0.0971, 0.7226], ["In", "4b", 0.184, 0.1913, 0.5328], ["In", "4b", 0.2043, 0.4028, 0.9489], ["In", "4b", 0.2842, 0.094, 0.3389], ["In", "4b", 0.4887, 0.3117, 0.1409]], "relaxed_in": "r²SCAN", "starting_structure": "a guess, made by putting other elements into another crystal's structure, and relaxing or resizing it with learned potentials"}, "values": {"mean_charges_e": {"Mg": 1.19, "In": -1.87}, "charges_of_unlike_sites_e": {"Mg1": 1.11, "Mg2": 1.08, "Mg3": 1.05, "Mg4": 1.09, "Mg5": 1.27, "Mg6": 1.03, "Mg7": 1.3, "Mg8": 1.22, "Mg9": 1.29, "Mg10": 1.11, "Mg11": 1.31, "Mg12": 1.14, "In1": -2.57, "In2": -1.69, "In3": -1.74, "In4": -2.1, "In5": -1.68, "In6": -1.8}, "mean_basin_volumes_Å3": {"Mg": 11.1, "In": 42.1}, "electrons_outside_the_atoms_per_formula_unit": 0.77}, "ground_state": {"method": "r²SCAN", "program": "our DFT code", "energy_above_hull_meV_per_atom": 48, "magnetic_order": "none"}, "notes_on_the_results": {"notes": ["The density has maxima away from the nuclei, whose 0.77 electrons per formula unit belong to no atom."]}, "run_times": {"this_property": ["Our DFT code, r²SCAN single point with Bader charges (29 atoms, 160 k-points): 2.6 min on 16 vCPUs (Intel Xeon)."]}}